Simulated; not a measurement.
{"property": "how strain changes a point defect's energies", "host": "bixbyite Y2O3", "formula": "Y2O3", "defect": "a vacancy of O", "symbol": "v_O", "method": "Plane-wave PAW DFT, in a supercell of 160 sites with one k-point away from Γ, Gaussian smearing of 0.01 eV and no symmetry, at 0 K and without vibrations, dispersion or spin–orbit coupling. Each charge starts from its own lowest site, structure and spin, which a search of many sites, rebonded shapes and random moves had found in r²SCAN and HSE06, without strain and with an older build. HSE06 relaxed the atoms to 0.005 eV/Å without strain, and to 0.01 at each strain of the series. DD-r²SCAN and r²SCAN each moved the atoms again, without strain. Each method has its own lattice and elastic constants, and its cutoff's middle is 510 eV in HSE06, 570 eV in DD-r²SCAN and 570 eV in r²SCAN. DD-r²SCAN is a dielectric-dependent global hybrid on r²SCAN, whose 26.7% of exact exchange is the inverse of r²SCAN's optical permittivity. Each relaxed cell was searched for lower electronic states, with an open shell's net spin held. A strained one starts from the unstrained structure and magnetic order, so another form may come lower under strain. Dipoles come from the stress less the perfect supercell's, averaged over the defect's own symmetry. Charged formation energies have Kumagai and Oba's correction, with r²SCAN's static permittivity and its slope in the strain. Their dipoles take the band edge's own slope, in place of the program's estimated offset.", "known_error": "Against measurements, and as a share of their mean size, HSE06 missed the volumes of 12 dopants in Si, Ge, GaAs and diamond by 20% on average, the pressure shifts of 16 levels in Si, Ge, GaAs and InP by 19%, and the traceless dipoles of 6 defects in Si and diamond by 26%, with every clear sign right. Most of those levels' shifts are largely the band's own. No other host was checked, and so no oxide or nitride.", "definitions": "Strain and stress are positive in tension. The conventional cell's a lies along x and its b in the plane of x and y, and tensors are listed as xx, yy, zz, yz, xz and xy. The elastic dipole is minus the formation energy's slope in the strain, with the atoms' chemical potentials fixed. The relaxation volume is that energy's slope in the pressure, where 1 Å³ is 6.24 meV/GPa. It's the crystal's change of volume at a fixed number of sites. An atom's listed neighbours are only its nearest, and may leave out bonds that are over about a tenth longer. So these volumes and the series leave out the new site that a vacancy's atom may take elsewhere, which its formation volume and enthalpy would include. A charged defect's values depend on where its electrons go, and have the Fermi level tied to the valence band's top unless they name the conduction band. Where a strain splits either edge, dipoles and slopes take its mean, while the series takes the highest valence state and the lowest conduction one. Under biaxial strain the crystal is a film on the named plane with a free face, and under uniaxial stress a bar along the named direction with free sides, both by linear elasticity. Slopes are for the printed orientation under each equivalent plane or direction. The series takes at each sign the one that lowers the energy most, as if the defect could turn. Each charge is oriented and turned by itself, so the difference of two charges' printed slopes needn't be a level's. The values hold only for the printed form and its copies under the host's symmetry. Any form on an unlike site or along an unlike bond wasn't strained, though it can lie close in energy and have slopes of the other sign.", "notes": ["By the search it can also take the charge -1, at which it wasn't strained.", "All the methods share a supercell and k-point that needn't have the host's symmetry. Where an unpaired electron has nearly equal orbitals to choose from, that can pick one or turn the dipole."], "host_crystal": {"space_group": "Ia-3", "a_b_c_Å": {"HSE06": [10.587, 10.587, 10.587], "DD-r²SCAN": [10.566, 10.566, 10.566], "r²SCAN": [10.609, 10.609, 10.609]}, "volume_per_atom_Å3": {"HSE06": 14.83, "DD-r²SCAN": 14.75, "r²SCAN": 14.93}, "bulk_modulus_GPa": {"HSE06": 149, "DD-r²SCAN": 156, "r²SCAN": 149}, "elastic_constants_in_HSE06_GPa": {"C11": 226, "C12": 110, "C44": 76}, "band_gap_eV": {"HSE06": 5.69, "DD-r²SCAN": 6.87, "r²SCAN": 4.67}, "gap_under_pressure_meV_per_GPa": {"HSE06": 28.9, "DD-r²SCAN": 29.2, "r²SCAN": 27.2}, "dipole_to_add_per_unit_charge_for_the_conduction_band_in_HSE06_eV": [4.3, 4.3, 4.3, 0.0, 0.0, 0.0]}, "states": [{"charge": 2, "net_spin_μB": 0, "structure_in_HSE06": {"point_group_within_0.1_Å": "1", "in_words": "A site of O, which in the perfect crystal has 4 neighbours at a mean 2.28 Å, is empty, with 4 Y at 2.46 to 2.56 Å from its middle.", "nearest_atoms_Å": ["Y -1.14 1.77 1.27", "Y -1.12 -1.52 -1.67", "Y 1.39 1.34 -1.63", "Y 1.82 -1.55 0.91"]}, "elastic_dipole_eV": {"HSE06": [2.8, 3.1, 3.3, -0.3, 2.0, 0.2], "DD-r²SCAN": [2.8, 3.0, 3.4, -0.5, 2.0, 0.4], "r²SCAN": [2.7, 3.1, 3.3, -0.6, 2.0, 0.4]}, "relaxation_volume_Å3": {"HSE06": 3.3, "DD-r²SCAN": 3.1, "r²SCAN": 3.3}, "relaxation_volume_with_the_Fermi_level_at_the_conduction_band_Å3": {"HSE06": 12.6, "DD-r²SCAN": 12.5, "r²SCAN": 12.0}, "slopes_of_the_formation_energy": {"meV_per_%_of_biaxial_strain": {"(0 0 1)": {"HSE06": -26, "DD-r²SCAN": -24, "r²SCAN": -25}, "(0 1 0)": {"HSE06": -31, "DD-r²SCAN": -31, "r²SCAN": -30}, "(1 0 0)": {"HSE06": -37, "DD-r²SCAN": -36, "r²SCAN": -36}}, "meV_per_%_of_strain_under_uniaxial_stress": {"[1 1 0]": {"HSE06": -13, "DD-r²SCAN": -15, "r²SCAN": -15}, "[1 -1 0]": {"HSE06": -8, "DD-r²SCAN": -5, "r²SCAN": -5}, "[1 0 -1]": {"HSE06": 11, "DD-r²SCAN": 11, "r²SCAN": 12}, "[1 0 1]": {"HSE06": -36, "DD-r²SCAN": -36, "r²SCAN": -36}, "[0 1 -1]": {"HSE06": -19, "DD-r²SCAN": -21, "r²SCAN": -22}, "[0 1 1]": {"HSE06": -11, "DD-r²SCAN": -8, "r²SCAN": -8}}}}, {"charge": 1, "net_spin_μB": 1, "structure_in_HSE06": {"point_group_within_0.04_Å": "1", "in_words": "A site of O, which in the perfect crystal has 4 neighbours at a mean 2.28 Å, is empty, with 4 Y at 2.35 to 2.44 Å from its middle. The largest moments, in μB, are 0.22 on Y, 0.20 on Y, 0.18 on Y and 0.15 on Y.", "nearest_atoms_Å": ["Y -1.22 1.09 -1.69", "Y 1.59 1.09 1.46", "Y -0.86 -1.71 1.47", "Y 1.56 -1.33 -1.32"]}, "elastic_dipole_eV": {"HSE06": [0.8, 0.9, 0.9, 0.2, -0.2, 0.9], "DD-r²SCAN": [0.8, 0.9, 0.9, 0.3, -0.4, 0.9], "r²SCAN": [0.8, 0.9, 0.9, 0.3, -0.4, 0.9]}, "relaxation_volume_Å3": {"HSE06": 0.9, "DD-r²SCAN": 0.9, "r²SCAN": 0.9}, "relaxation_volume_with_the_Fermi_level_at_the_conduction_band_Å3": {"HSE06": 5.6, "DD-r²SCAN": 5.5, "r²SCAN": 5.3}, "slopes_of_the_formation_energy": {"meV_per_%_of_biaxial_strain": {"(0 0 1), (0 1 0)": {"HSE06": -8, "DD-r²SCAN": -8, "r²SCAN": -8}, "(1 0 0)": {"HSE06": -11, "DD-r²SCAN": -10, "r²SCAN": -10}}, "meV_per_%_of_strain_under_uniaxial_stress": {"[1 1 0]": {"HSE06": -14, "DD-r²SCAN": -14, "r²SCAN": -14}, "[1 -1 0]": {"HSE06": 8, "DD-r²SCAN": 8, "r²SCAN": 8}, "[1 0 -1], [0 1 1]": {"HSE06": -6, "DD-r²SCAN": -8, "r²SCAN": -8}, "[1 0 1]": {"HSE06": 0, "DD-r²SCAN": 1, "r²SCAN": 1}, "[0 1 -1]": {"HSE06": -2, "DD-r²SCAN": -1, "r²SCAN": 0}}}}, {"charge": 0, "net_spin_μB": 0, "structure_in_HSE06": {"point_group_within_0.1_Å": "1", "in_words": "A site of O, which in the perfect crystal has 4 neighbours at a mean 2.28 Å, is empty, with 4 Y at 2.27 to 2.36 Å from its middle.", "nearest_atoms_Å": ["Y -1.18 1.06 -1.63", "Y 1.52 1.07 1.41", "Y -0.86 -1.66 1.42", "Y 1.51 -1.29 -1.28"]}, "elastic_dipole_eV": {"HSE06": [0.9, 1.7, 1.4, -0.4, 0.5, 0.2], "DD-r²SCAN": [1.0, 1.8, 1.5, -0.4, 0.5, 0.2], "r²SCAN": [1.0, 1.7, 1.4, -0.3, 0.5, 0.2]}, "relaxation_volume_Å3": {"HSE06": 1.4, "DD-r²SCAN": 1.5, "r²SCAN": 1.5}, "slopes_of_the_formation_energy": {"meV_per_%_of_biaxial_strain": {"(0 0 1)": {"HSE06": -12, "DD-r²SCAN": -13, "r²SCAN": -14}, "(0 1 0)": {"HSE06": -7, "DD-r²SCAN": -8, "r²SCAN": -6}, "(1 0 0)": {"HSE06": -22, "DD-r²SCAN": -23, "r²SCAN": -21}}, "meV_per_%_of_strain_under_uniaxial_stress": {"[1 1 0]": {"HSE06": -7, "DD-r²SCAN": -7, "r²SCAN": -8}, "[1 -1 0]": {"HSE06": -3, "DD-r²SCAN": -3, "r²SCAN": -3}, "[1 0 -1]": {"HSE06": 3, "DD-r²SCAN": 3, "r²SCAN": 3}, "[1 0 1]": {"HSE06": -9, "DD-r²SCAN": -9, "r²SCAN": -8}, "[0 1 -1]": {"HSE06": -14, "DD-r²SCAN": -14, "r²SCAN": -13}, "[0 1 1]": {"HSE06": -4, "DD-r²SCAN": -4, "r²SCAN": -4}}}}], "levels": [{"transition": "(+2/+1)", "above_the_valence_band_eV": {"HSE06": 3.05, "DD-r²SCAN": 3.65, "r²SCAN": 2.27}, "growth_of_its_distance_from_the_valence_band_meV_per_GPa": {"HSE06": -15, "DD-r²SCAN": -14, "r²SCAN": -15}, "growth_of_its_distance_from_the_conduction_band_meV_per_GPa": {"HSE06": 44, "DD-r²SCAN": 43, "r²SCAN": 42}}, {"transition": "(+1/0)", "above_the_valence_band_eV": {"HSE06": 4.19, "DD-r²SCAN": 4.97, "r²SCAN": 3.48}, "growth_of_its_distance_from_the_valence_band_meV_per_GPa": {"HSE06": 3, "DD-r²SCAN": 4, "r²SCAN": 3}, "growth_of_its_distance_from_the_conduction_band_meV_per_GPa": {"HSE06": 26, "DD-r²SCAN": 25, "r²SCAN": 24}}], "agreement_of_the_methods": "Each of the defect's volumes and slopes has 3 methods. Of the 24 that aren't close to zero, they agree on every sign, and their range is a median 6% of the largest size. They agree on the order of the charges' volumes.", "series_in_HSE06": {"hydrostatic_pressure": {"volume_change_%": [-1.5, 0.0, 1.5], "pressure_GPa": [2.31, 0.0, -2.16], "band_gap_eV": [5.75, 5.685, 5.621], "charge_+2": {"change_in_formation_energy_meV": [42, 0, -51], "the_same_at_the_conduction_band_meV": [172, 0, -179], "mean_distance_from_an_empty_site_of_O_to_its_neighbours_Å": [2.496, 2.514, 2.533]}, "charge_+1": {"change_in_formation_energy_meV": [10, 0, -16], "the_same_at_the_conduction_band_meV": [74, 0, -80], "mean_distance_from_an_empty_site_of_O_to_its_neighbours_Å": [2.385, 2.404, 2.423]}, "charge_0": {"change_in_formation_energy_meV": [18, 0, -23], "mean_distance_from_an_empty_site_of_O_to_its_neighbours_Å": [2.311, 2.329, 2.347]}, "(+2/+1)_above_the_valence_band_eV": [3.02, 3.053, 3.088], "(+1/0)_above_the_valence_band_eV": [4.2, 4.191, 4.185]}, "biaxial_strain_on_(0 0 1)_unless_another_is_named": {"strain_%": [-2.0, -1.0, 0.0, 1.0, 2.0], "stress_GPa": [-4.82, -2.34, 0.0, 2.22, 4.31], "volume_change_per_unit_strain": 1.02, "band_gap_eV": [5.732, 5.714, 5.685, 5.617, 5.537], "rise_of_the_valence_top_beyond_its_mean_slope_meV": [33, 13, 0, 23, 56], "charge_+2": {"plane": ["(0 0 1)", "(0 0 1)", null, "(1 0 0)", "(1 0 0)"], "change_in_formation_energy_meV": [79, 43, 0, -2, 0], "the_same_at_the_conduction_band_meV": [172, 101, 0, -138, -296], "mean_distance_from_an_empty_site_of_O_to_its_neighbours_Å": [2.486, 2.5, 2.514, 2.529, 2.543]}, "charge_+1": {"plane": ["(0 0 1)", "(0 0 1)", null, "(1 0 0)", "(1 0 0)"], "change_in_formation_energy_meV": [25, 15, 0, 6, 11], "the_same_at_the_conduction_band_meV": [72, 44, 0, -62, -137], "mean_distance_from_an_empty_site_of_O_to_its_neighbours_Å": [2.387, 2.395, 2.404, 2.421, 2.438]}, "charge_0": {"plane": ["(0 1 0)", "(0 1 0)", null, "(1 0 0)", "(1 0 0)"], "change_in_formation_energy_meV": [-2, 3, 0, -26, -61], "mean_distance_from_an_empty_site_of_O_to_its_neighbours_Å": [2.304, 2.316, 2.329, 2.345, 2.361]}, "(+2/+1)_above_the_valence_band_eV": [3.0, 3.025, 3.053, 3.061, 3.064], "(+1/0)_above_the_valence_band_eV": [4.164, 4.179, 4.191, 4.159, 4.119]}, "uniaxial_stress_along_[1 1 0]_unless_another_is_named": {"strain_%": [-1.0, 0.0, 1.0], "stress_GPa": [-1.86, 0.0, 1.8], "volume_change_per_unit_strain": 0.41, "band_gap_eV": [5.696, 5.685, 5.658], "rise_of_the_valence_top_beyond_its_mean_slope_meV": [5, 0, 8], "charge_+2": {"direction": ["[1 0 -1]", null, "[1 0 1]"], "change_in_formation_energy_meV": [-6, 0, -23], "the_same_at_the_conduction_band_meV": [15, 0, -78], "mean_distance_from_an_empty_site_of_O_to_its_neighbours_Å": [2.509, 2.514, 2.517]}, "charge_+1": {"direction": ["[1 -1 0]", null, "[1 1 0]"], "change_in_formation_energy_meV": [-5, 0, -8], "the_same_at_the_conduction_band_meV": [6, 0, -35], "mean_distance_from_an_empty_site_of_O_to_its_neighbours_Å": [2.4, 2.404, 2.407]}, "charge_0": {"direction": ["[1 0 -1]", null, "[0 1 -1]"], "change_in_formation_energy_meV": [-4, 0, -16], "mean_distance_from_an_empty_site_of_O_to_its_neighbours_Å": [2.328, 2.329, 2.339]}, "(+2/+1)_above_the_valence_band_eV": [3.055, 3.053, 3.069], "(+1/0)_above_the_valence_band_eV": [4.192, 4.191, 4.184]}}, "run_times": ["HSE06 relaxation and search for lower states of the perfect supercell, in the DFT code (160 atoms): 39 s on one H200.", "HSE06 relaxation and search for lower states, in the DFT code, 2 runs (159 atoms): 41 to 46 s each on one H200.", "HSE06 relaxations and searches for lower states under strain of the perfect supercell, in the DFT code, 6 runs (160 atoms): 63 to 134 s each on one H200.", "HSE06 relaxations and searches for lower states under strain of the perfect supercell, in the DFT code, 3 runs (160 atoms): 72 to 123 s each on one H100.", "HSE06 relaxations and searches for lower states under strain, in the DFT code (159 atoms): 271 s on one H100.", "HSE06 relaxation and search for lower states, in the DFT code (159 atoms): 42 s on one H100.", "HSE06 relaxations and searches for lower states under strain, in the DFT code, 2 runs (159 atoms): 210 to 286 s each on one H200.", "DD-r²SCAN relaxation and search for lower states of the perfect supercell, in the DFT code (160 atoms): 51 s on one H200.", "DD-r²SCAN relaxation and search for lower states, in the DFT code, 3 runs (159 atoms): 59 to 83 s each on one H100.", "r²SCAN relaxation and search for lower states of the perfect supercell, in the DFT code (160 atoms): 117 s on 16 vCPUs (AMD EPYC).", "r²SCAN relaxation and search for lower states, in the DFT code, 3 runs (159 atoms): 207 to 499 s each on 16 vCPUs (AMD EPYC)."]}